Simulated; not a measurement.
{"material": "Cmcm Ta₃N₅(001) on Cmc2₁ K₂Se₃(100)", "family": "junctions of semiconductors and insulators", "design": {"substrate": "K2Se3", "film": "Ta3N5", "fit": 1}, "method": "One abrupt interface between two stoichiometric slabs in vacuum, at 0 K, with the film strained to the substrate. Indices are on the axes of each space group's standard setting. Each crystal was relaxed beforehand in r²SCAN+rVV10 in VASP. The learned potential PET-MAD ranked its faces and endings, and with D3 chose the arrangement, and but for magnetic metals and some other magnets set the film's thinning and inner displacements and each slab's far face, which DFT holds as they are. r²SCAN+rVV10 in our DFT code (PAW, 480 eV, dipole correction) relaxed up to 6 Å on each side of the interface, and the same atoms of each slab alone, for up to three pairs of endings. The values are those of the pair with the highest work of separation less the cost of its two cuts, which is the potential's less what the bare slabs gain in DFT. Band edges are those of the unstrained bulk crystals in HSE06, plus any spin–orbit shift from r²SCAN in VASP, lined up by the atoms' potentials in each slab's middle, and followed to the interface along any field there.", "check_against_measurements": {"summary": "The valence offsets were compared with published measurements on 103 pairs, whatever face was measured, and the conduction offsets on 40, many of them derived from measured gaps. They were 0.91 and 0.93 eV off (root mean square). Half of the valence offsets were within 0.38 eV, but 19 missed by over 1 eV, and the worst by 3.9 eV. Sorted afterwards, those with a face that is said to be made neutral by a partly filled plane, or with a warning of a field, did no better than predicting no change, and those with a gap of over 6 eV were about 1.2 eV off. The work and the dipole are unchecked. About a fifth of the library was added after this comparison: most of its magnets, ordered alloys and semimetals, every crystal of over 24 atoms, and those with Pr, Nd or a noble gas.", "properties": {"valence offset": {"bar": "missed, with a mean error in a change of 0.92 eV, against a bar of 0.35 and 1.76 for predicting no change", "least_change_taken_as_resolved": "0.95 eV"}, "conduction offset": {"bar": "missed, with a mean error in a change of 0.70 eV, against a bar of 0.35 and 1.42 for predicting no change", "least_change_taken_as_resolved": "0.95 eV"}}}, "known_limit": "Our DFT code often warns that a k-mesh, which is shifted off Γ, lacks the crystal's symmetry. For 107 bulk crystals with that warning, the HSE06 gaps were within 0.1 eV of VASP's. Its effect on the slabs is untested.", "warnings": ["Nothing tests how far the two crystals would react in time, or whether this interface could be grown. Other faces, endings or oxygen contents can give very different values."], "caution": "Some of these results are doubtful; see the notes after them.", "substrate": {"formula": "K2Se3", "space_group": "Cmc2_1", "lattice_lengths_A": [7.626, 10.361, 7.578], "face": "(100)", "cells_in_the_ending": 1, "outer_planes_before_relaxing": "Se₂, K₄Se₂ at 1.9 Å (the cut goes through a plane of Se₄, and leaves it partly filled, with Se₂)", "on_the_relaxed_bare_face": "each element's outermost atom lies at a depth of 0.0 Å for Se and 1.6 Å for K", "hse06_gap_eV": 1.48, "r2scan_rvv10_gap_without_spin_orbit_coupling_eV": 0.92, "spin_orbit_coupling_included": true, "bare_ionisation_energy_eV": 5.68, "bare_electron_affinity_eV": 4.19}, "film": {"formula": "Ta3N5", "space_group": "Cmcm", "lattice_lengths_A": [3.874, 10.24, 10.272], "face": "(001)", "cells_in_the_ending": 1, "outer_planes_before_relaxing": "TaN, N at 0.6 Å, TaN at 2.0 Å", "on_the_relaxed_bare_face": "each element's outermost atom lies at a depth of 0.0 Å for N and 0.3 Å for Ta", "note": "The lattice lengths are the unstrained crystal's, and the bare levels the strained film's.", "hse06_gap_eV": 2.24, "r2scan_rvv10_gap_without_spin_orbit_coupling_eV": 1.58, "spin_orbit_coupling_included": true, "bare_ionisation_energy_eV": 5.64, "bare_electron_affinity_eV": 3.4}, "fit": "4 cells of Ta₃N₅(001) on 1 of K₂Se₃(100), with [100] along [001], in 78.5 Å² and 220 atoms; the film is strained by +1.2% and −2.2% in the plane and +0.6% along its normal", "values": {"valence_offset_eV": -0.33, "conduction_offset_eV": 0.42, "work_of_separation_J_per_m2": 0.61, "shortest_distance_across_A": 2.57, "interface_dipole_eV": -0.37, "alignment": "straddling (type I), with the lower conduction edge in K₂Se₃ and the higher valence edge in K₂Se₃"}, "standard_errors": {}, "definitions": {"valence_offset_eV": "The film's valence edge less the substrate's.", "conduction_offset_eV": "The film's conduction edge less the substrate's.", "work_of_separation_J_per_m2": "The energy to part the interface into two relaxed slabs, with the film still strained.", "shortest_distance_across_A": "The shortest distance between an atom of the substrate and one of the film.", "interface_dipole_eV": "How far joining raises the film's levels against the substrate's, from where a common vacuum level puts them."}, "search": ["the learned potential PET-MAD, with D3's dispersion, relaxed 32 placings, and has a work of separation of 0.63 J/m² for this one", "K₂Se₃ ends, before relaxing and in one cell of its face, in Se₂, K₄Se₂ at 1.9 Å (the cut goes through a plane of Se₄, and leaves it partly filled, with Se₂)", "Ta₃N₅ ends, before relaxing and in one cell of its face, in TaN, N at 0.6 Å, TaN at 2.0 Å"], "other_endings": [], "bonding": "shortest distance across 2.57 Å (N–Se, the film's atom first); contacts within 1.17 times their covalent radii and 0.7 Å of both atoms' shortest: Ta–Se 2.5 per nm² at 2.61–2.66 Å, N–K 2.5 per nm² at 2.77–2.91 Å, Ta–K 1.3 per nm² at 4.08 Å", "structure": {"cell_A": [[7.578, 0.0, 0.0], [0.0, 10.361, 0.0], [0.0, 0.0, 64.0]], "symbols": "Se Se K K K K Se Se Se Se Se Se K K K K Se Se Se Se Se Se K K K K Se Se Se Se Se Se K K K K Se Se Se Se Se Se K K K K Se Se Se Se Se Se K K K K Se Se Se Se Ta N N Ta N N N Ta Ta N N Ta N N N Ta Ta N N Ta N N N Ta Ta N N Ta N N N Ta Ta N N Ta N N N Ta Ta N N Ta N N N Ta Ta N N Ta N N N Ta Ta N N Ta N N N Ta Ta N N Ta N N N Ta Ta N N Ta N N N Ta Ta N N Ta N N N Ta Ta N N Ta N N N Ta Ta N N Ta N N N Ta Ta N N Ta N N N Ta Ta N N Ta N N N Ta Ta N N Ta N N N Ta Ta N N Ta N N N Ta Ta N N Ta N N N Ta Ta N N Ta N N N Ta Ta N N Ta N N N Ta", "substrate_atoms": 60, "positions_from_the_learned_potential_A": [[6.71, 8.29, 7.27], [2.92, 2.08, 7.27], [3.89, 4.42, 9.28], [0.11, 5.94, 9.28], [5.7, 0.88, 8.85], [1.9, 9.48, 8.86], [1.43, 2.34, 9.06], [5.22, 8.02, 9.07], [2.67, 1.67, 10.99], [6.48, 8.69, 10.99], [6.47, 3.44, 11.02], [2.68, 6.92, 11.03], [3.81, 9.5, 12.91], [0.02, 0.86, 12.91], [5.47, 6.21, 12.91], [1.68, 4.15, 12.91], [1.25, 7.36, 12.91], [5.04, 3.0, 12.91], [2.66, 6.83, 14.78], [6.44, 3.53, 14.78], [6.44, 8.71, 14.86], [2.66, 1.65, 14.86], [3.81, 4.32, 16.72], [0.02, 6.04, 16.72], [5.47, 1.03, 16.72], [1.68, 9.33, 16.72], [1.25, 2.18, 16.72], [5.04, 8.18, 16.72], [2.66, 1.65, 18.59], [6.44, 8.71, 18.59], [6.44, 3.53, 18.67], [2.66, 6.83, 18.67], [3.81, 9.5, 20.53], [0.02, 0.86, 20.53], [5.47, 6.21, 20.53], [1.68, 4.15, 20.53], [1.25, 7.36, 20.53], [5.04, 3.0, 20.53], [2.66, 6.83, 22.4], [6.44, 3.53, 22.4], [6.44, 8.71, 22.48], [2.66, 1.65, 22.48], [3.81, 4.32, 24.35], [0.02, 6.04, 24.35], [5.47, 1.03, 24.35], [1.68, 9.33, 24.35], [1.25, 2.18, 24.35], [5.04, 8.18, 24.35], [2.61, 1.69, 26.25], [6.53, 8.54, 26.21], [6.34, 3.55, 26.32], [2.81, 6.85, 26.28], [3.98, 9.68, 27.71], [0.44, 10.31, 29.91], [5.83, 6.0, 28.53], [2.39, 4.26, 28.19], [1.26, 7.36, 27.98], [5.55, 2.68, 28.36], [2.76, 7.67, 29.89], [7.48, 3.16, 29.72], [1.56, 7.91, 56.42], [3.45, 8.51, 56.73], [3.45, 0.95, 55.98], [3.45, 9.75, 54.87], [1.56, 8.96, 54.76], [3.45, 0.78, 53.34], [3.45, 8.45, 52.94], [1.56, 7.81, 52.73], [3.45, 10.23, 51.53], [1.56, 9.58, 51.38], [1.56, 6.9, 50.91], [1.56, 8.44, 49.56], [3.45, 9.17, 49.56], [1.56, 6.91, 48.2], [1.56, 9.59, 47.74], [3.45, 10.23, 47.59], [1.56, 7.79, 46.36], [3.45, 8.44, 46.21], [3.45, 0.75, 45.75], [3.45, 9.58, 44.39], [1.56, 8.85, 44.39], [3.45, 0.75, 43.04], [3.45, 8.43, 42.57], [1.56, 7.79, 42.42], [3.45, 10.23, 41.2], [1.56, 9.58, 41.05], [1.56, 6.9, 40.58], [1.56, 8.44, 39.23], [3.45, 9.17, 39.23], [1.56, 6.91, 37.87], [1.56, 9.59, 37.41], [3.45, 10.23, 37.26], [1.56, 7.8, 36.05], [3.45, 8.45, 35.82], [3.48, 0.77, 35.44], [3.43, 9.64, 33.9], [1.5, 8.94, 33.93], [3.36, 0.82, 32.78], [3.54, 8.37, 32.23], [1.49, 7.78, 32.22], [7.24, 2.73, 56.42], [1.56, 3.33, 56.73], [1.56, 6.13, 55.98], [1.56, 4.57, 54.87], [7.24, 3.78, 54.76], [1.56, 5.96, 53.34], [1.56, 3.27, 52.94], [7.24, 2.63, 52.73], [1.56, 5.05, 51.53], [7.24, 4.4, 51.38], [7.24, 1.72, 50.91], [7.24, 3.26, 49.56], [1.56, 3.99, 49.56], [7.24, 1.72, 48.2], [7.24, 4.4, 47.74], [1.56, 5.05, 47.59], [7.24, 2.61, 46.36], [1.56, 3.25, 46.21], [1.56, 5.93, 45.75], [1.56, 4.4, 44.39], [7.24, 3.67, 44.39], [1.56, 5.93, 43.04], [1.56, 3.25, 42.57], [7.24, 2.61, 42.42], [1.56, 5.05, 41.2], [7.24, 4.4, 41.05], [7.24, 1.72, 40.58], [7.24, 3.26, 39.23], [1.56, 3.99, 39.23], [7.24, 1.72, 37.87], [7.24, 4.4, 37.41], [1.56, 5.05, 37.26], [7.23, 2.68, 36.07], [1.54, 3.28, 35.87], [1.56, 5.95, 35.44], [1.5, 4.51, 33.94], [7.22, 3.71, 34.01], [1.41, 6.06, 32.81], [1.57, 3.28, 32.14], [7.18, 2.66, 32.26], [5.34, 7.91, 56.42], [7.24, 8.51, 56.73], [7.24, 0.95, 55.98], [7.24, 9.75, 54.87], [5.35, 8.96, 54.76], [7.24, 0.78, 53.34], [7.24, 8.45, 52.94], [5.35, 7.81, 52.73], [7.24, 10.23, 51.53], [5.35, 9.58, 51.38], [5.34, 6.9, 50.91], [5.35, 8.44, 49.56], [7.24, 9.17, 49.56], [5.35, 6.91, 48.2], [5.35, 9.59, 47.74], [7.24, 10.23, 47.59], [5.35, 7.79, 46.36], [7.24, 8.44, 46.21], [7.24, 0.75, 45.75], [7.24, 9.58, 44.39], [5.35, 8.85, 44.39], [7.24, 0.75, 43.04], [7.24, 8.43, 42.57], [5.35, 7.79, 42.42], [7.24, 10.23, 41.2], [5.35, 9.58, 41.05], [5.34, 6.9, 40.58], [5.35, 8.44, 39.23], [7.24, 9.17, 39.23], [5.35, 6.91, 37.87], [5.35, 9.59, 37.41], [7.24, 10.23, 37.26], [5.36, 7.81, 36.06], [7.25, 8.47, 35.89], [7.25, 0.8, 35.42], [7.28, 9.83, 33.99], [5.44, 8.92, 34.04], [7.23, 0.83, 32.62], [7.22, 8.34, 31.74], [5.42, 7.82, 32.41], [3.45, 2.73, 56.42], [5.34, 3.33, 56.73], [5.34, 6.13, 55.98], [5.35, 4.57, 54.87], [3.45, 3.78, 54.76], [5.35, 5.96, 53.34], [5.35, 3.27, 52.94], [3.45, 2.63, 52.73], [5.35, 5.05, 51.53], [3.45, 4.4, 51.38], [3.45, 1.72, 50.91], [3.45, 3.26, 49.56], [5.35, 3.99, 49.56], [3.45, 1.72, 48.2], [3.45, 4.4, 47.74], [5.35, 5.05, 47.59], [3.45, 2.61, 46.36], [5.35, 3.25, 46.21], [5.35, 5.93, 45.75], [5.35, 4.4, 44.39], [3.45, 3.67, 44.39], [5.35, 5.93, 43.04], [5.35, 3.25, 42.57], [3.45, 2.61, 42.42], [5.35, 5.05, 41.2], [3.45, 4.4, 41.05], [3.45, 1.72, 40.58], [3.45, 3.26, 39.23], [5.35, 3.99, 39.23], [3.45, 1.72, 37.87], [3.45, 4.4, 37.41], [5.35, 5.05, 37.26], [3.45, 2.61, 36.06], [5.34, 3.27, 35.88], [5.34, 5.96, 35.44], [5.34, 4.52, 33.92], [3.42, 3.73, 34.09], [5.43, 6.0, 32.75], [5.26, 3.23, 32.15], [3.4, 2.64, 32.45]], "relaxed_positions_A": [[6.71, 8.29, 7.27], [2.92, 2.08, 7.27], [3.89, 4.42, 9.28], [0.11, 5.94, 9.28], [5.7, 0.88, 8.85], [1.9, 9.48, 8.86], [1.43, 2.34, 9.06], [5.22, 8.02, 9.07], [2.67, 1.67, 10.99], [6.48, 8.69, 10.99], [6.47, 3.44, 11.02], [2.68, 6.92, 11.03], [3.81, 9.5, 12.91], [0.02, 0.86, 12.91], [5.47, 6.21, 12.91], [1.68, 4.15, 12.91], [1.25, 7.36, 12.91], [5.04, 3.0, 12.91], [2.66, 6.83, 14.78], [6.44, 3.53, 14.78], [6.44, 8.71, 14.86], [2.66, 1.65, 14.86], [3.81, 4.32, 16.72], [0.02, 6.04, 16.72], [5.47, 1.03, 16.72], [1.68, 9.33, 16.72], [1.25, 2.18, 16.72], [5.04, 8.18, 16.72], [2.66, 1.65, 18.59], [6.44, 8.71, 18.59], [6.44, 3.53, 18.67], [2.66, 6.83, 18.67], [3.81, 9.5, 20.53], [0.02, 0.86, 20.53], [5.47, 6.21, 20.53], [1.68, 4.15, 20.53], [1.25, 7.36, 20.53], [5.04, 3.0, 20.53], [2.66, 6.83, 22.4], [6.44, 3.53, 22.4], [6.44, 8.71, 22.48], [2.66, 1.65, 22.48], [3.81, 4.32, 24.35], [0.02, 6.04, 24.35], [5.47, 1.03, 24.35], [1.68, 9.33, 24.35], [1.25, 2.18, 24.35], [5.04, 8.18, 24.35], [2.67, 1.74, 26.21], [6.56, 8.54, 26.19], [6.39, 3.61, 26.33], [2.81, 6.85, 26.26], [3.98, 9.68, 27.68], [0.29, 10.24, 29.87], [5.91, 5.97, 28.76], [2.38, 4.31, 28.24], [1.23, 7.39, 27.93], [5.53, 2.71, 28.33], [2.72, 7.72, 29.83], [7.49, 3.08, 29.69], [1.56, 7.87, 56.39], [3.46, 8.47, 56.69], [3.46, 0.91, 55.94], [3.46, 9.71, 54.83], [1.56, 8.92, 54.72], [3.46, 0.73, 53.3], [3.46, 8.41, 52.9], [1.56, 7.77, 52.69], [3.46, 10.18, 51.49], [1.56, 9.54, 51.34], [1.56, 6.86, 50.88], [1.56, 8.4, 49.52], [3.46, 9.12, 49.52], [1.56, 6.86, 48.16], [1.56, 9.54, 47.7], [3.46, 10.18, 47.55], [1.56, 7.75, 46.33], [3.46, 8.39, 46.17], [3.46, 0.71, 45.71], [3.46, 9.54, 44.35], [1.56, 8.81, 44.35], [3.46, 0.71, 43.0], [3.46, 8.39, 42.54], [1.56, 7.75, 42.38], [3.46, 10.18, 41.16], [1.56, 9.54, 41.01], [1.56, 6.86, 40.54], [1.56, 8.4, 39.19], [3.46, 9.12, 39.19], [1.56, 6.86, 37.83], [1.56, 9.54, 37.37], [3.46, 10.18, 37.22], [1.56, 7.77, 36.01], [3.46, 8.39, 35.77], [3.49, 0.72, 35.41], [3.43, 9.64, 33.86], [1.51, 8.9, 33.9], [3.37, 0.8, 32.71], [3.52, 8.35, 32.19], [1.5, 7.76, 32.19], [7.25, 2.69, 56.39], [1.56, 3.29, 56.69], [1.56, 6.09, 55.94], [1.56, 4.53, 54.83], [7.25, 3.74, 54.72], [1.56, 5.91, 53.3], [1.56, 3.23, 52.9], [7.25, 2.59, 52.69], [1.56, 5.0, 51.49], [7.25, 4.36, 51.34], [7.25, 1.68, 50.88], [7.25, 3.22, 49.52], [1.56, 3.94, 49.52], [7.25, 1.68, 48.16], [7.25, 4.36, 47.7], [1.56, 5.0, 47.55], [7.25, 2.57, 46.33], [1.56, 3.21, 46.17], [1.56, 5.89, 45.71], [1.56, 4.35, 44.35], [7.25, 3.63, 44.35], [1.56, 5.89, 43.0], [1.56, 3.21, 42.54], [7.25, 2.57, 42.38], [1.56, 5.0, 41.16], [7.25, 4.36, 41.01], [7.25, 1.68, 40.54], [7.25, 3.22, 39.19], [1.56, 3.94, 39.19], [7.25, 1.68, 37.83], [7.25, 4.36, 37.37], [1.56, 5.0, 37.22], [7.24, 2.63, 36.03], [1.55, 3.22, 35.82], [1.56, 5.91, 35.4], [1.52, 4.52, 33.91], [7.23, 3.7, 33.97], [1.43, 6.01, 32.72], [1.57, 3.23, 32.07], [7.19, 2.63, 32.25], [5.35, 7.87, 56.39], [7.25, 8.47, 56.69], [7.25, 0.91, 55.94], [7.25, 9.71, 54.83], [5.35, 8.92, 54.72], [7.25, 0.73, 53.3], [7.25, 8.41, 52.9], [5.35, 7.77, 52.69], [7.25, 10.18, 51.49], [5.35, 9.54, 51.34], [5.35, 6.86, 50.88], [5.35, 8.4, 49.52], [7.25, 9.12, 49.52], [5.35, 6.86, 48.16], [5.35, 9.54, 47.7], [7.25, 10.18, 47.55], [5.35, 7.75, 46.33], [7.25, 8.39, 46.17], [7.25, 0.71, 45.71], [7.25, 9.54, 44.35], [5.35, 8.81, 44.35], [7.25, 0.71, 43.0], [7.25, 8.39, 42.54], [5.35, 7.75, 42.38], [7.25, 10.18, 41.16], [5.35, 9.54, 41.01], [5.35, 6.86, 40.54], [5.35, 8.4, 39.19], [7.25, 9.12, 39.19], [5.35, 6.86, 37.83], [5.35, 9.54, 37.37], [7.25, 10.18, 37.22], [5.36, 7.77, 36.02], [7.26, 8.41, 35.84], [7.27, 0.75, 35.39], [7.28, 9.82, 33.95], [5.44, 8.91, 34.0], [7.23, 0.78, 32.56], [7.22, 8.27, 31.71], [5.41, 7.8, 32.37], [3.46, 2.69, 56.39], [5.35, 3.29, 56.69], [5.35, 6.09, 55.94], [5.35, 4.53, 54.83], [3.46, 3.74, 54.72], [5.35, 5.91, 53.3], [5.35, 3.23, 52.9], [3.46, 2.59, 52.69], [5.35, 5.0, 51.49], [3.46, 4.36, 51.34], [3.46, 1.68, 50.88], [3.46, 3.22, 49.52], [5.35, 3.94, 49.52], [3.46, 1.68, 48.16], [3.46, 4.36, 47.7], [5.35, 5.0, 47.55], [3.46, 2.57, 46.33], [5.35, 3.21, 46.17], [5.35, 5.89, 45.71], [5.35, 4.35, 44.35], [3.46, 3.63, 44.35], [5.35, 5.89, 43.0], [5.35, 3.21, 42.54], [3.46, 2.57, 42.38], [5.35, 5.0, 41.16], [3.46, 4.36, 41.01], [3.46, 1.68, 40.54], [3.46, 3.22, 39.19], [5.35, 3.94, 39.19], [3.46, 1.68, 37.83], [3.46, 4.36, 37.37], [5.35, 5.0, 37.22], [3.46, 2.57, 36.02], [5.35, 3.22, 35.82], [5.35, 5.91, 35.41], [5.34, 4.51, 33.91], [3.43, 3.72, 34.03], [5.4, 5.98, 32.7], [5.28, 3.18, 32.11], [3.41, 2.62, 32.4]], "largest_force_eV_per_A": 0.036}, "notes_on_the_results": {"warnings": ["K₂Se₃'s bare levels, and so the dipole, are those of its partly filled plane, and may be far from a real surface's. So may the line-up, where the crystals hardly bond.", "The joined cell has rearranged, moving an atom of K in K₂Se₃ by 2.0 Å, and another search could end elsewhere."]}, "run_times": ["structure search with the learned potential PET-MAD and D3 (220 atoms): 544 s on 16 vCPUs (AMD EPYC).", "r²SCAN+rVV10 potentials and edges of a bulk crystal in our DFT code, 2 runs (10 to 16 atoms): 6 to 14 s each on 16 vCPUs (AMD EPYC).", "HSE06 band edges of a bulk crystal in our DFT code, 2 runs (10 to 16 atoms): 13 to 18 s each on 16 vCPUs (AMD EPYC).", "r²SCAN+rVV10 relaxation of a slab in our DFT code, 3 runs (60 to 220 atoms): 65 to 1,190 s each on 16 vCPUs (AMD EPYC).", "r²SCAN+rVV10 single point of a slab in our DFT code, 3 runs (60 to 220 atoms): 49 to 380 s each on 16 vCPUs (AMD EPYC)."]}